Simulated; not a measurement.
{"formula": "Li2UPd5", "space_group": "I4/mmm", "property": "plasma frequency and Fermi velocity", "method": {"name": "r²SCAN", "program": "The DFT code and BoltzTraP2 26.3.1", "known_error": "In our tests on 28 metals, its plasma frequencies missed the measured ones by 13% in the median and were mostly too high, most of all in the magnets Fe and FeSn, at 1.7 and 2.6 times the measured."}, "notes": ["BoltzTraP2 interpolated the bands from 6497 irreducible k-points. The sums over the Fermi surface are at 300 K, without spin–orbit coupling, averaged over magnetic domains. The plasma frequency is Drude's, unscreened. All electrons are taken to have one mean free path λ, which isn't calculated. Correlations that make electrons heavier are left out.", "In reality an actinide's 5f bands are much changed by spin–orbit coupling and by correlation, which are left out, so these figures are only a rough guide wherever those bands reach the Fermi level.", "These are the figures of the magnetic order that is given, and can change much with that order.", "The remaining notes are on the crystal's structure and ground state.", "A partly filled 5f shell has several states in r²SCAN, and a calculation can end in one that is up to 0.1 eV per atom above the lowest, with another gap and another ranking of the magnetic orders. In our tests, r²SCAN's volumes for metals with moments on uranium ran from 4% too small to 7% too large.", "DFT can miss strong correlation in the 5f bands of uranium, so the real states at the Fermi level may be quite different.", "r²SCAN can give a metal moments that are too large, or that the real one lacks, and can choose the wrong order."], "caution": "The crystal's structure or ground state is in some doubt; see the notes after the results.", "structure": {"cell": {"a": 4.183, "c": 14.007}, "sites": [["Li", "4e", 0, 0, 0.2505], ["U", "2a", 0, 0, 0], ["Pd", "2b", 0, 0, 0.5], ["Pd", "8g", 0, 0.5, 0.1398]], "relaxed_in": "r²SCAN", "starting_structure": "a guess, made by putting other elements into another crystal's structure, and relaxing or resizing it with learned potentials"}, "values": {"plasma_frequency_eV": 2.18, "rms_fermi_velocity_1e5_m_per_s": 2.72, "resistivity_times_mean_free_path_1e-16_ohm_m2": 33.6, "lowest_plasma_frequency_eV": 1.92, "highest_plasma_frequency_eV": 2.3, "resistivity_times_mean_free_path_along_best_axis_1e-16_ohm_m2": 31.9, "resistivity_times_mean_free_path_along_worst_axis_1e-16_ohm_m2": 37.6}, "ground_state": {"method": "r²SCAN", "program": "dft", "energy_above_hull_meV_per_atom": 0, "magnetic_order": "antiferromagnetic"}, "notes_on_the_results": {"notes": ["The plasma frequency is 2.30 eV in the ab plane and 1.92 along c, with a root mean square of 2.18. On their own k-mesh, these sums have 0.38 states per eV and atom at the Fermi level.", "The resistivity times λ is 31.9 × 10⁻¹⁶ Ω m² in the ab plane and 37.6 along c, with a harmonic mean of 33.6.", "The remaining notes are on the crystal's structure and ground state.", "The ground state's moments on uranium are the spins alone, without the orbital moments that spin–orbit coupling brings. The real moments on uranium, and their order, may be quite different, and in many such metals they vanish.", "Spin–orbit coupling takes the ground state's density of states at the Fermi level from 0.38 to 0.47 per eV per atom."]}, "run_times": {"this_property": ["r²SCAN single point with band energies, 31 runs (16 atoms, 400 k-points, spin-polarised): from 43 s (bands at 86 k-points) to 5.9 min (bands at 320 k-points) on 16 vCPUs, summing to 52 min.", "BoltzTraP2, band interpolation and Boltzmann transport, 4 runs (16 atoms, 14 bands): from 6 s (86 irreducible k-points) to 19 s (2,018 irreducible k-points) on 4 vCPUs, summing to 38 s.", "BoltzTraP2, band interpolation and Boltzmann transport (16 atoms, 14 bands, 6,497 irreducible k-points): 1.7 min on 32 vCPUs (Intel Xeon).", "Together these used 15 vCPU-hours."]}}